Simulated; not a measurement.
{"series": "Thermal ALD from RuF5 and Al(CH3CH(CH2)CH3)3", "what_changes": "the film or its face", "about": "These values are gathered from the members' own records, and the series may have further members that aren't given here. A pair of members is compared in the methods that have both. The methods disagree on it if two put it in opposite orders, each by more than any stated margin, and it's otherwise too close to tell if one is within that margin. Signs are counted likewise. A percentage is null where the mean size is within the margin. Agreement between methods doesn't show that they're right.", "quantities": [{"quantity": "the width of the film's window of self-limited growth up to 400 °C, in K (25 for each temperature in it)", "methods_and_checks": ["Our own mean-field simulations of thermal ALD on one face of the film, every 25 °C from 50 to 650 °C, with rate constants from plane-wave DFT: rev-vdW-DF2's structures and vibrations, and each functional's single points. Doses are 10 Pa of the precursor for 2 s and 100 Pa of each co-reactant for 10 s. optB88-vdW is close kin to rev-vdW-DF2, and RPBE has no dispersion, which can give a molecule a false barrier to landing. The model has only the film's own surface and buries free carbon only where a quantity says so, so it can miss the decomposition that ends a real window. It assumes that by-products never return, so that an uphill cycle can run, that a dose of Si or B limits itself, and that just one layer of a compound film can react in a cycle, and mixes freely. It also assumes that H and a co-reactant's own species don't crowd the precursor's, though in DFT's layers they do. Many windows rest on that, so a note gives rev-vdW-DF2's value with shared crowding where it differs. Each cycle has its own list of steps, whose choice can change a carbon-bearing precursor's growth hundreds of times, and decide whether there is any. A full layer can jam, since a step's products need their whole size in it, which can give a false lack of growth. Growth can be very sensitive to those sizes: making one residue 7% smaller cut one cycle's a hundredfold, and giving fragments that differ only in H their own sizes, in place of one, moved some onsets by over 200 K, in several functionals alike. Growth counts as the film's where it's near its composition, the precursor doesn't go on depositing with its residues, and no one foreign solid stays favoured, with over one atom a nm² of its foreign elements on the face, through all the doses (in unlimited growth, the precursor's) of the last cycle, or of most of the last ones where they swing. One usually is after some dose, so a real film may be impure. Growth doesn't count as self-limited where a longer dose of the precursor, or of a co-reactant with Al or Zn, was found to raise the deposit steeply, to several layers. All four functionals put every checked deposition from a halide, a carbonyl or RuO4 too far uphill, by about half of its enthalpy's mean size, so a lack of growth, or etching, may be false even where they agree. This model missed our pass mark against published processes (70% of each outcome right, and temperatures within 50 K, better than guessing their median and 75% in order). So did an earlier version, whose cases guided its changes. It ran at its own doses, on flat faces, and is fitted to no case, but wasn't built blind to any. Growth counted, self-limited or not, at any temperature that the paper tried, unless one foreign solid stayed favoured. The figures are rev-vdW-DF2's. Its new cases are too few for a pass. Of 6 processes that grew the metal, it grew it in 3, but all of those are just old cases with one more dose. In 6 that grew an oxide or a nitride, it grew no metal, but nothing else either. For 7 precursors, its temperatures of decomposition were a mean 219 K from the published ones (42% of the absolute temperature; +162 K with its sign), or 120 K (23%; +40 K) if their carbon can become graphite, against 85 K for guessing their median. Many of the published ones are only upper bounds, and one is disputed. On the old cases, which are no test of the changes, it grew the metal in 19 of the 24 that did (RPBE in 4, and rev-vdW-DF2 in 2 if every adsorbate crowds every other), and wrongly in 3 of the 11 that didn't. It was off by 78 K (16%; +58 K) in 18 lowest reported temperatures of growth, against 47 K for guessing, and by 267 K (50%; +255 K) in 8 of decomposition, or 126 K (24%; +37 K) with graphite, against 86 K. Temperatures outside 50 to 650 °C count as those ends, and without graphite 9 of the 15 precursors didn't decompose below 650 °C. Most of the processes that grew the metal burn the ligands of Ru, Rh or Ir, and none confirms the model's growth from a chloride, or of a silicide or an aluminide. The model also missed our pass mark on published processes for Co, Cu, Ni, Pt, W and four nitrides, with no silicide or aluminide among them. They were listed beforehand, but the model was then changed after runs on closely related cycles, and a few weren't calculated. In rev-vdW-DF2 it grew the metal in 13 of 15 that did (7 if every adsorbate crowds every other, and 4 in RPBE), though two of those were only a Cu precursor's own decomposition. The count stayed at 13 until more of nitrogen's steps were added, which made it 14, but that came after these results had been seen, so the gain is no test. It grew the metal in just 2 of 12 more that had been set aside as poorer tests. It grew a conducting nitride in 2 of 10 that did, and only from 450 °C. Of 28 that gave an oxide, another nitride or nothing, it wrongly grew the conductor in 11 (4 with that crowding), and nothing in 14. With O₂ or O₃ as the only co-reactant, all 12 processes of Co, Cu, Ni and W really gave oxides, but it gave the metal in 7. It was off by a mean 122 K (23% of the absolute temperature; +89 K with its sign) in 11 lowest reported temperatures of growth, most of all on the nitrides, against 79 K for guessing their median. In 11 temperatures of decomposition, many only bounds and none on Cu or Ni, it was off by 264 K (51%; +264 K), or 135 K (26%; +84 K) with graphite, against 66 K. Those figures count as 650 °C the 2 that didn't grow below that, and the 7 that didn't decompose (1 with graphite)."], "members": [{"member": "RuAl(100)", "note": "AlF or AlF3 or RuF4 (which is assumed to be as volatile as RhF4) leaves as fast as its vapour pressure in the model allows at 375 to 425 °C in rev-vdW-DF2; 150 to 175, 475 to 525 and 575 °C in r²SCAN+rVV10; 150 to 175 and 400 to 425 °C in optB88-vdW. That rate is an upper bound, and the pressure can be several powers of ten off, so any etching, onset or end of growth there is unsure. In rev-vdW-DF2 at 400 °C a dose converts or removes nearly all of the main solid in the one layer within reach, so with a deeper reach it might go on. Near or below the simulated amounts of F*, DFT's layers rebuild the face or react, so their saturation is unsure, and a real face may go on reacting.", "rev-vdW-DF2": 0.0, "r²SCAN+rVV10": 0.0, "optB88-vdW": 0.0, "RPBE": 0.0}, {"member": "RuAl(110)", "note": "AlF or AlF3 leaves as fast as its vapour pressure in the model allows at 375 to 500 °C in rev-vdW-DF2; 425 and 500 to 650 °C in r²SCAN+rVV10; 250 and 400 to 550 °C in optB88-vdW; 150 °C in RPBE. That rate is an upper bound, and the pressure can be several powers of ten off, so any etching, onset or end of growth there is unsure. At 375 °C in rev-vdW-DF2 the cycles don't settle, but swing, and their mean is given. Such swings need the model's uniform layer, and may not be real. In rev-vdW-DF2 at 375 to 400 °C a dose converts or removes nearly all of the main solid in the one layer within reach, so with a deeper reach it might go on.", "rev-vdW-DF2": 0.0, "r²SCAN+rVV10": 0.0, "optB88-vdW": 0.0, "RPBE": 0.0}], "agreement": {"margin": 25.0, "all methods but RPBE": {"on_each_member's_sign": {"agree": 0, "disagree": 0, "too_close_to_tell": 2}, "on_each_pair's_order": {"agree": 0, "disagree": 0, "too_close_to_tell": 1}}, "all methods": {"on_each_member's_sign": {"agree": 0, "disagree": 0, "too_close_to_tell": 2}, "on_each_pair's_order": {"agree": 0, "disagree": 0, "too_close_to_tell": 1}}, "r²SCAN+rVV10 against rev-vdW-DF2": {"on_each_member's_sign": {"agree": 0, "disagree": 0, "too_close_to_tell": 2}, "on_each_pair's_order": {"agree": 0, "disagree": 0, "too_close_to_tell": 1}, "mean_difference": 0.0, "mean_absolute_difference_as_percent_of_the_mean_size": null, "mean_absolute_difference_in_changes_between_members_as_percent_of_their_mean_size": null}, "optB88-vdW against rev-vdW-DF2": {"on_each_member's_sign": {"agree": 0, "disagree": 0, "too_close_to_tell": 2}, "on_each_pair's_order": {"agree": 0, "disagree": 0, "too_close_to_tell": 1}, "mean_difference": 0.0, "mean_absolute_difference_as_percent_of_the_mean_size": null, "mean_absolute_difference_in_changes_between_members_as_percent_of_their_mean_size": null}, "RPBE against rev-vdW-DF2": {"on_each_member's_sign": {"agree": 0, "disagree": 0, "too_close_to_tell": 2}, "on_each_pair's_order": {"agree": 0, "disagree": 0, "too_close_to_tell": 1}, "mean_difference": 0.0, "mean_absolute_difference_as_percent_of_the_mean_size": null, "mean_absolute_difference_in_changes_between_members_as_percent_of_their_mean_size": null}}}]}